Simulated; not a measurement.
{"material": "amorphous Si₈₀Sr₁₄Ti₆ oxide", "family": "silicate, aluminate and oxynitride glasses", "design": {"Al": 0, "Mg": 0, "Sr": 14, "La": 0, "Y": 0, "Sc": 0, "Ta": 0, "Ti": 6, "nitrogen": 0}, "nominal_atomic_percent": {"Si": 27.97, "Sr": 4.89, "Ti": 2.1, "O": 65.03}, "method": "One small cell of this glass, which a learned potential quenched from the melt. r²SCAN in the DFT code relaxed the atoms without spin, in a cell whose volume the potential had set, and HSE06 was run on the result. A gap lies between a cell's highest filled and lowest empty levels at Γ, so tail and defect states count. The formation energy is from the elements' crystals and O₂ and N₂ molecules, with no correction. The quench is many orders of magnitude faster than any real melt's, and the glass has no hydrogen or pores, so a deposited film may be denser or lighter. This composition may crystallise or unmix when it is really melted.", "check_against_measurements": "None of these values has been checked against measurements.", "atoms_in_the_cell": {"O": 52, "Si": 23, "Sr": 4, "Ti": 1}, "shows_crystalline_order": false, "formation_energy_ev_per_atom": -3.007, "r2scan_gap_ev": 3.464, "hse06_gap_ev": 4.831, "relaxation": {"converged": true, "steps": 10, "energy_change_ev": -0.11, "largest_force_left_ev_per_angstrom": 0.042}, "structure_from_the_learned_potential": {"cubic_cell_side_angstrom": 10.693, "positions_angstrom": {"O": [[7.443, 0.62, 9.801], [7.432, 6.915, 5.171], [1.614, 10.602, 8.662], [2.786, 6.394, 10.332], [5.089, 2.956, 5.229], [8.532, 0.564, 3.839], [7.389, 8.923, 3.647], [2.468, 8.091, 1.599], [0.159, 0.165, 5.027], [2.176, 3.98, 9.489], [8.493, 4.19, 3.432], [6.959, 0.08, 1.752], [2.528, 3.412, 4.459], [8.41, 6.946, 7.523], [2.277, 8.026, 4.506], [6.537, 6.412, 9.309], [8.832, 4.935, 0.987], [9.964, 2.587, 4.858], [4.236, 4.228, 0.419], [6.116, 2.299, 0.6], [0.084, 1.363, 2.591], [0.326, 4.81, 4.019], [9.015, 7.007, 10.116], [4.071, 9.492, 8.537], [6.542, 5.172, 7.022], [8.972, 4.842, 5.882], [0.268, 2.532, 8.322], [0.226, 0.147, 0.353], [0.11, 7.598, 6.059], [5.961, 0.281, 4.29], [8.763, 1.787, 0.96], [3.457, 1.012, 4.437], [4.344, 2.689, 2.581], [4.369, 5.113, 8.635], [6.338, 4.426, 1.981], [4.441, 9.585, 5.93], [9.744, 10.0, 8.871], [3.684, 1.285, 7.85], [7.766, 0.044, 7.243], [0.424, 6.434, 0.867], [7.628, 6.579, 2.594], [0.466, 2.76, 0.347], [4.024, 9.489, 3.232], [5.232, 7.211, 3.579], [3.427, 0.476, 10.511], [2.578, 7.969, 7.063], [10.387, 4.812, 9.602], [2.758, 5.755, 3.185], [1.032, 8.524, 10.125], [5.101, 7.376, 7.303], [7.456, 8.839, 9.109], [2.054, 5.732, 5.744]], "Si": [[5.56, 6.011, 8.058], [7.286, 1.199, 0.604], [6.815, 7.379, 3.725], [10.347, 1.556, 1.01], [0.629, 3.469, 9.529], [10.051, 1.149, 4.074], [5.229, 3.415, 1.398], [8.108, 10.275, 8.727], [3.378, 4.93, 9.922], [4.037, 8.606, 7.204], [3.276, 0.201, 8.964], [7.863, 5.907, 6.374], [1.934, 4.947, 4.322], [7.872, 7.297, 9.042], [7.19, 10.504, 3.33], [1.688, 7.348, 0.375], [7.816, 5.016, 2.223], [0.484, 9.977, 9.648], [3.966, 2.625, 4.198], [9.638, 4.154, 4.557], [4.441, 10.363, 4.5], [9.854, 5.781, 0.064], [1.644, 7.343, 5.873]], "Sr": [[9.173, 9.16, 5.838], [2.503, 0.092, 1.855], [5.917, 1.759, 7.04], [1.504, 1.586, 6.597]], "Ti": [[3.387, 7.546, 3.182]]}}, "structure_relaxed_by_dft": {"cubic_cell_side_angstrom": 10.693, "positions_angstrom": {"O": [[7.441, 0.577, 9.825], [7.441, 6.888, 5.12], [1.62, 10.614, 8.674], [2.758, 6.391, 10.338], [5.137, 2.968, 5.2], [8.542, 0.498, 3.845], [7.363, 8.902, 3.618], [2.441, 8.075, 1.633], [0.173, 0.192, 5.027], [2.198, 3.932, 9.516], [8.515, 4.241, 3.405], [6.904, 0.105, 1.784], [2.56, 3.399, 4.482], [8.381, 6.931, 7.492], [2.365, 7.983, 4.546], [6.526, 6.403, 9.284], [8.842, 4.937, 0.941], [9.885, 2.578, 4.858], [4.277, 4.266, 0.392], [6.089, 2.285, 0.561], [0.059, 1.378, 2.602], [0.338, 4.779, 4.087], [9.025, 7.005, 10.069], [4.073, 9.513, 8.562], [6.489, 5.205, 6.983], [8.943, 4.828, 5.888], [0.257, 2.52, 8.362], [0.224, 0.181, 0.352], [0.139, 7.594, 5.987], [5.977, 0.26, 4.34], [8.734, 1.78, 0.98], [3.495, 1.022, 4.399], [4.357, 2.741, 2.57], [4.326, 5.154, 8.604], [6.371, 4.405, 1.959], [4.382, 9.63, 5.945], [9.754, 9.984, 8.892], [3.687, 1.312, 7.89], [7.801, 0.046, 7.262], [0.403, 6.454, 0.869], [7.626, 6.596, 2.53], [0.426, 2.797, 0.371], [4.065, 9.467, 3.23], [5.23, 7.141, 3.579], [3.419, 0.481, 10.544], [2.551, 7.982, 7.093], [10.431, 4.836, 9.572], [2.748, 5.74, 3.208], [1.059, 8.558, 10.161], [5.092, 7.413, 7.288], [7.454, 8.825, 9.08], [2.082, 5.711, 5.77]], "Si": [[5.533, 6.044, 8.037], [7.266, 1.184, 0.614], [6.805, 7.359, 3.691], [10.332, 1.571, 1.021], [0.634, 3.465, 9.546], [10.037, 1.148, 4.082], [5.238, 3.423, 1.372], [8.125, 10.259, 8.738], [3.369, 4.939, 9.915], [4.015, 8.637, 7.221], [3.278, 0.216, 8.997], [7.83, 5.904, 6.346], [1.95, 4.921, 4.355], [7.862, 7.284, 9.012], [7.174, 10.488, 3.344], [1.677, 7.356, 0.392], [7.83, 5.033, 2.183], [0.492, 9.998, 9.661], [4.005, 2.629, 4.186], [9.622, 4.155, 4.565], [4.444, 10.357, 4.493], [9.868, 5.793, 0.032], [1.67, 7.311, 5.895]], "Sr": [[9.21, 9.174, 5.824], [2.498, 0.042, 1.872], [5.901, 1.724, 7.021], [1.534, 1.632, 6.647]], "Ti": [[3.401, 7.507, 3.188]]}}, "run_times": ["a learned potential's quench at 7 K/ps in LAMMPS, 4 melts to a run, 4 runs (400 to 401 atoms): 2,776 to 3,240 s each on 4 vCPUs (Intel Xeon).", "a learned potential's quench of 6 small cells in LAMMPS (80 atoms): 281 s on 4 vCPUs (AMD EPYC).", "r²SCAN relaxation, 6 runs (80 atoms): 26 to 94 s each on 16 vCPUs (AMD EPYC, Intel Xeon).", "r²SCAN single point, 6 runs (80 atoms): 6 to 11 s each on 16 vCPUs (AMD EPYC, Intel Xeon).", "HSE06 single point, 6 runs (80 atoms): 13 to 33 s each on 16 vCPUs (AMD EPYC, Intel Xeon)."]}